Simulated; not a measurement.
{"reaction": "Ir(hfac)(CO) + CH3CH2I → Ir(C2H5)(hfac)I(CO)", "what": "Oxidative addition in the gas: the metal inserts into the C–I bond of CH3CH2I.", "abbreviations": {"hfac": "hexafluoroacetylacetonate, C5HO2F6"}, "about": "One reaction of two uncharged molecules in the gas. The first is a precursor for atomic layer or chemical vapour deposition, a fragment of one or the product of its earlier exchanges, and the other a co-reactant, etchant, by-product or radical that it may meet. Such reactions run where doses overlap, and are only analogues of those on a surface. The reaction was listed by rule, so the same pair may react faster in another way, and its molecules may never have been made. Each is taken as a monomer, though some, such as BH3 and many of Al's, dimerise. Formulas show which atoms are joined, and no multiple bonds.", "method": {"program": "PySCF 2.15.1, in Gaussian basis sets with density fitting. Elements beyond Kr have scalar-relativistic core potentials, and lighter ones no relativity.", "search": "The learned potential OrbMol-v2 searched each molecule's shapes, conformers and spins. It sought the path from random guesses with the bonds half made, and by drawing the free molecules together, and followed each saddle down on both sides. Isomers of one complex are taken to interconvert freely.", "structures": "The lowest few forms of each molecule and the lowest path's saddles were relaxed in ωB97X-D3(BJ), in def2-TZVP with def2-SVP on C and H. So were that path's intermediates, and the reactants' complex and the deepest one where the potential binds them by over 34 kJ/mol, in one whole spin. That functional also gave the harmonic vibrations (by finite differences), the dipoles, the Mayer bond orders and the Hirshfeld charges, whose free atoms are spherical, spin-restricted Hartree–Fock ones.", "energies": "Single points on those structures in def2-TZVPD, with no counterpoise correction. ωB97M-V is the main method, and each molecule has the spin that is lowest in it. Open shells are unrestricted, and so is a singlet saddle, pair's complex or molecule with a partly filled d shell, where ωB97X-D3(BJ) finds that lower. Those states were tested for stability only in that functional, from which the others start. The d⁰ molecules of Cr, Ru and Os were tested too, unless a doubt says otherwise, but are taken as open shells only where all four functionals prefer that by 8 kJ/mol or more, since exact exchange favours it. Other singlet molecules are restricted and untested. r²SCAN has no exact exchange, and usually puts barriers too low. Spin–orbit coupling is left out, but for the levels of free O, OH and halogen atoms, which are from separate first-order PBE0 runs in our DFT code.", "thermal_terms": "Ideal gases at 1 bar, of rigid rotors with unscaled harmonic vibrations, each in one conformer. The entropy of modes under about 100 cm⁻¹ is damped by Grimme's formula. All the methods share these terms.", "rates": "Transition-state theory from the free reactants over each saddle, with Eckart's tunnelling. That is in series with their meeting, as hard spheres 5 Å across, and with the products' parting, by detailed balance with such a meeting (or for a single product, with its falling apart at kT/h). They're forward rates, in the limit of high pressure, with any complex in a steady state. An error of 10 kJ/mol changes one eightfold at 300 °C. The shared entropies' error can be tenfold too, and isn't in the spread."}, "known_errors": ["Against measurements on small molecules, ωB97M-V missed three of our five marks. Its reaction enthalpies are off by 7 kJ/mol on average (8%) in 27 cases with no transition metal, which passed, and by 20 (24%) in 14 with one, which missed. Its 16 rates of abstraction are off threefold on average, which passed. Its 12 other rates are off twentyfold, and their changes between like cases by 106%, which missed. The worst are its only two of transition metals: Ti(NMe2)4 with NH3 is ten million times too slow, for no known reason, and Fe(CO)4 with H2, which changes spin, 20,000 times too fast. Its 20 activation energies are off by 7 kJ/mol (42%), which missed. In that order CCSD(T), which lacks that Ti case, is off by 6%, 16%, elevenfold, eightfold and 21%. Four more cases have no calculated rate. Nearly all the rates are of silanes and germanes, and none is of Mo, W, Ru, Rh or Ir, nor of an exchange between centres, a silylation, an addition to an oxo or a transfer of O.", "In 47 random cases with a rate, most of them small, a separate search from other random starts gave one over ten times higher in 1 (2%), by 300,000 times, and over ten times lower in 2.", "DFT refines only the potential's lowest saddle for a stage, unless that fails. "], "molecules": {"Ir(hfac)(CO)": {"spin": "singlet", "charges_e": ["Ir +0.16"], "dipole_D": 1.16, "symmetry_number": 1}, "CH3CH2I": {"spin": "singlet", "reacting_bonds": ["C–I 2.13 Å, order 1.03"], "charges_e": ["C -0.08"], "dipole_D": 1.91, "symmetry_number": 1}, "Ir(C2H5)(hfac)I(CO)": {"spin": "singlet", "reacting_bonds": ["Ir–C 2.06 Å, order 0.98", "Ir–I 2.57 Å, order 0.95"], "charges_e": ["Ir +0.27"], "dipole_D": 2.83, "symmetry_number": 1}}, "the_parted_bond_in_the_product": "C–I 3.44 Å, order 0.04", "reaction_enthalpy_at_298_K_kJ_mol": {"ωB97M-V": -236.0, "PW6B95-D3(BJ)": -231.6, "PBE0-D3(BJ)": -239.5, "r²SCAN-D4": -248.2, "range": "16.6 kJ/mol, 7% of their mean size", "signs": "agree"}, "of_which_zero_point_kJ_mol": 4.6, "reaction_entropy_at_298_K_J_mol_K": -187.3, "ωB97M-V_reaction_free_energy_at_1_bar_kJ_mol": {"100 °C": -165.2, "200 °C": -145.3, "300 °C": -125.5, "400 °C": -105.8}, "paths": [{"whole_spin": "singlet", "tries": 176, "path": "The lowest found. A lower one may exist.", "stages": [{"saddle_between": "the reactants' complex and the product, by descents in DFT", "imaginary_mode_cm-1": "356i", "enthalpy_over_the_free_reactants_at_298_K_kJ_mol": {"ωB97M-V": -64.7, "PW6B95-D3(BJ)": -74.1, "PBE0-D3(BJ)": -78.1, "r²SCAN-D4": -85.4, "range": "20.7 kJ/mol, 27% of their mean size", "signs": "agree"}, "of_which_zero_point_kJ_mol": -1.2, "entropy_at_298_K_J_mol_K": -183.6, "parting": ["C–I 2.42 Å, order 0.70"], "forming": ["Ir–C 2.59 Å, order 0.32", "Ir–I 2.57 Å, order 0.73"], "charge_on_the_first_reactants_atoms_e": -0.22, "structure_Å": "Ir 0.00 0.00 0.00; C 0.14 0.40 -1.78; O 0.26 0.66 -2.89; O -0.11 -0.47 2.01; C -1.16 -0.78 2.63; C -2.46 -0.88 2.14; H -3.26 -1.17 2.82; C -2.78 -0.62 0.79; O -2.02 -0.27 -0.14; C -4.25 -0.75 0.34; F -4.70 0.43 -0.12; F -5.07 -1.14 1.33; F -4.35 -1.65 -0.65; C -0.91 -1.05 4.13; F -2.02 -1.40 4.79; F -0.02 -2.04 4.27; F -0.41 0.05 4.71; C 1.94 3.01 -0.11; H 1.54 2.86 -1.12; H 3.03 3.01 -0.16; H 1.60 4.01 0.23; C 1.40 1.99 0.86; H 1.87 1.98 1.85; H 0.31 2.06 0.98; I 2.55 -0.05 0.26"}], "lowest_complexes_found": [{"what": "the reactants' complex", "enthalpy_over_the_free_reactants_at_298_K_kJ_mol": {"ωB97M-V": -163.7, "PW6B95-D3(BJ)": -165.8, "PBE0-D3(BJ)": -171.1, "r²SCAN-D4": -169.3, "range": "7.4 kJ/mol, 4% of their mean size", "signs": "agree"}, "entropy_at_298_K_J_mol_K": -165.5, "parting": ["C–I 2.13 Å, order 0.99"], "forming": ["Ir–C 3.61 Å, order 0.00", "Ir–I 2.55 Å, order 0.70"], "charge_on_the_first_reactants_atoms_e": -0.31}]}], "rates": {"°C": [100, 200, 300, 400], "log10_rate_constant_cm3_per_molecule_and_s": {"ωB97M-V": [-9.7, -9.7, -10.2, -10.9], "PW6B95-D3(BJ)": [-9.7, -9.6, -9.8, -10.3], "PBE0-D3(BJ)": [-9.7, -9.6, -9.7, -10.0], "r²SCAN-D4": [-9.7, -9.6, -9.6, -9.7], "range": [0.0, 0.1, 0.6, 1.2]}, "ωB97M-V_log10_chance_per_collision": [0.0, -0.1, -0.6, -1.4], "ωB97M-V_limited_at_300_°C_by": "a saddle", "ωB97M-V_tunnelling_factor_at_the_highest_saddle": [1.0, 1.0, 1.0, 1.0]}, "doubts": ["A single product has to lose its energy in collisions, so at a reactor's low pressure the rate can be far lower, or the product may fall apart in another way.", "Only side-on paths were sought, and none by attack on the carbon's back or by radicals.", "Some of these results are doubtful; see the notes after them."], "notes_on_the_results": {"doubts": ["Its highest saddle lies below the free reactants in electronic energy, where transition-state theory overstates the rate. No barrier was sought on the way into the complex before it."]}, "run_times": ["search over shapes, conformers and spins, with the learned potential OrbMol-v2, 2 runs (8 to 17 atoms): 19 to 58 s each on 4 vCPUs (AMD EPYC).", "ωB97X-D3(BJ) relaxations and vibrations, and single points in four functionals, in PySCF (17 atoms): 5,385 s on 16 vCPUs (Intel Xeon).", "ωB97X-D3(BJ) relaxations and vibrations, and single points in four functionals, in PySCF (8 atoms): 100 s on 4 vCPUs (AMD EPYC).", "search over shapes, conformers and spins, with the learned potential OrbMol-v2 (25 atoms): 157 s on 16 vCPUs (AMD EPYC).", "ωB97X-D3(BJ) relaxations and vibrations, and single points in four functionals, in PySCF (25 atoms): 13,510 s on 32 vCPUs (AMD EPYC).", "search for a reaction's path, with the learned potential OrbMol-v2, 2 runs (25 atoms): 1,122 to 1,461 s each on 16 vCPUs (AMD EPYC).", "ωB97X-D3(BJ) saddle search and vibrations, and single points in four functionals, in PySCF (25 atoms): 20,151 s on 32 vCPUs (AMD EPYC).", "ωB97X-D3(BJ) relaxation of a complex, its vibrations, and single points in four functionals, in PySCF (25 atoms): 6,831 s on 32 vCPUs (AMD EPYC)."]}